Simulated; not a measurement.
{"formula": "Tl2SnTeO6", "space_group": "P-31c", "property": "orbital make-up of the electronic states", "method": {"name": "r²SCAN+rVV10, with Löwdin's projections of the states", "program": "our DFT code", "known_error": "In our tests on 61 crystals, our DFT code and VASP agreed within 0.05 eV on a centre and 1 point on a share nine times in ten, but another choice of orbitals often changes a share by 10 to 60% of itself, and typically moves a centre by 0.1 eV, or by 0.3 for an early metal's d and 0.7 for a metal's p."}, "notes": ["Our DFT code projects the states on free atoms' orbitals, made orthogonal by Löwdin's method, and our own script averages over energy, so counts and shares are approximate.", "A shell's centre is the mean energy of the middle 80% of its filled states, over all its element's atoms, and its marks are the means around their 10% and 90% points. Its count includes its share of the bonds, so a formally empty shell has one too.", "What a shell has below the lowest energy that is counted, as in the 2s bands of N, O and F, is left out, so its count can be short.", "Energies are from the valence-band top, and states are counted down to −12 eV, or −17 for Tl 6s, Sn 5s and Te 5s. A shell may have gaps between its marks, so its centre is a mean and needn't be a level. Weight in a distant band can pull a mark far out, and the centre too.", "The shares of the highest filled and the lowest empty state are means over any states that are degenerate with them. Those within 0.3 eV can differ, since a flatter band nearby can outweigh that state.", "The rest of the states lies in shells that aren't named, such as most elements' outer s, or in no orbital, as between the atoms.", "These states are calculated without spin–orbit coupling, which would split Sn 5p, Te 5p and Tl 6p.", "The remaining notes are on the crystal's structure and ground state.", "The gap in r²SCAN+rVV10 is typically 20 to 30% too narrow, by our tests."], "structure": {"cell": {"a": 5.352, "c": 13.875}, "sites": [["Tl", "4f", "1/3", "2/3", 0.5618], ["Sn", "2c", "1/3", "2/3", 0.25], ["Te", "2a", 0, 0, 0.25], ["O", "12i", 0.0371, 0.3152, 0.1705]], "relaxed_in": "r²SCAN+rVV10", "starting_structure": "a guess, made by putting other elements into another crystal's structure, and relaxing or resizing it with learned potentials"}, "values": {"filled_shells": {"Tl 6s": {"electrons_per_atom": 1.7, "centre_eV": -3.27, "lower_mark_eV": -6.3, "upper_mark_eV": -0.6}, "Tl 6p": {"electrons_per_atom": 0.7, "centre_eV": -3.18, "lower_mark_eV": -6.1, "upper_mark_eV": -1.1}, "Sn 5s": {"electrons_per_atom": 0.7, "centre_eV": -7.28, "lower_mark_eV": -9.9, "upper_mark_eV": -6.0}, "Sn 5p": {"electrons_per_atom": 0.9, "centre_eV": -4.8, "lower_mark_eV": -6.7, "upper_mark_eV": -3.1}, "Te 5s": {"electrons_per_atom": 0.7, "centre_eV": -10.41, "lower_mark_eV": -10.9, "upper_mark_eV": -8.8}, "Te 5p": {"electrons_per_atom": 1.3, "centre_eV": -6.07, "lower_mark_eV": -6.7, "upper_mark_eV": -4.4}, "O 2p": {"electrons_per_atom": 5.0, "centre_eV": -3.37, "lower_mark_eV": -6.8, "upper_mark_eV": -1.6}}, "shares_within_0.3_eV_of_the_valence_band_top_percent": {"Tl 6s": 56, "O 2p": 35, "Tl 6p": 3, "Sn 5p": 1, "Te 5p": 1, "the rest": 3}, "shares_within_0.3_eV_of_the_conduction_band_bottom_percent": {"Tl 6p": 37, "O 2p": 28, "Te 5s": 14, "Sn 5s": 5, "Tl 6s": 3, "the rest": 13}, "shares_of_the_highest_filled_state_percent": {"Tl 6s": 60, "O 2p": 32, "Sn 5p": 2, "Te 5p": 1, "Tl 6p": 1, "the rest": 4}, "shares_of_the_lowest_empty_state_percent": {"Tl 6p": 31, "O 2p": 27, "Te 5s": 14, "Tl 6s": 7, "Sn 5s": 6, "the rest": 14}}, "ground_state": {"method": "r²SCAN+rVV10", "program": "our DFT code", "energy_above_hull_meV_per_atom": 0, "magnetic_order": "none"}, "run_times": {"this_property": ["Our DFT code, r²SCAN+rVV10 single point with density of states (20 atoms, 108 k-points, 576-point k-mesh for the density of states): 34 s on 16 vCPUs (Intel Xeon)."]}}